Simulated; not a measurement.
{"formula": "Cu3Bi", "space_group": "Pm-3m", "property": "plasma frequency and Fermi velocity", "method": {"name": "r²SCAN", "program": "The DFT code and BoltzTraP2 26.3.1", "known_error": "In our tests on 28 metals, its plasma frequencies missed the measured ones by 13% in the median and were mostly too high, most of all in the magnets Fe and FeSn, at 1.7 and 2.6 times the measured."}, "notes": ["BoltzTraP2 interpolated the bands from 728 irreducible k-points. The sums over the Fermi surface are at 300 K, without spin–orbit coupling. The plasma frequency is Drude's, unscreened. All electrons are taken to have one mean free path λ, which isn't calculated. Correlations that make electrons heavier are left out."], "caution": "The crystal's structure or ground state is in some doubt; see the notes after the results.", "structure": {"cell": {"a": 3.968}, "sites": [["Cu", "3c", 0, 0.5, 0.5], ["Bi", "1a", 0, 0, 0]], "relaxed_in": "r²SCAN", "starting_structure": "a guess, made by putting other elements into a known structure and scaling its cell"}, "values": {"plasma_frequency_eV": 7.9, "rms_fermi_velocity_1e5_m_per_s": 11.7, "resistivity_times_mean_free_path_1e-16_ohm_m2": 9.33}, "ground_state": {"method": "r²SCAN", "program": "dft", "energy_above_hull_meV_per_atom": 296, "magnetic_order": "none"}, "notes_on_the_results": {"notes": ["On their own k-mesh, these sums have 0.27 states per eV and atom at the Fermi level.", "The remaining notes are on the crystal's structure and ground state.", "Another structure of this formula, one built by analogy with a form of Cu₃P, in space group P-3m1, lies 182 meV per atom below the crystal."]}, "run_times": {"this_property": ["r²SCAN single point with band energies, 7 runs (4 atoms, 686 k-points): from 7 s (bands at 60 k-points) to 15 s (bands at 320 k-points) on 4 vCPUs (AMD EPYC), summing to 85 s.", "BoltzTraP2, band interpolation and Boltzmann transport, 4 runs (4 atoms, 3 bands): from 8 s (60 irreducible k-points) to 14 s (728 irreducible k-points) on 4 vCPUs (AMD EPYC), summing to 40 s.", "Together these used 8.3 vCPU-minutes."]}}